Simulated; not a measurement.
{"property": "structure and energy of a dislocation's core", "host": "AlP", "host_structure": "zinc-blende", "dislocation": "perfect 60° dislocation", "burgers_vector": "1/2⟨110⟩, 3.87 Å long", "line": "⟨110⟩", "glide_plane": "{111}", "form": "shuffle set, with a fivefold column", "series": "The perfect 60° dislocation by host and by form, and the dislocations of AlP.", "cell": "A periodic cell of 288 atoms, 7.7 Å long along the line, has two straight dislocations of opposite sign. Each lies 18 Å from the nearest other, and the cell was strained to cancel its mean normal stresses across the line, which leaves shear stresses of up to 0.9 GPa. They were begun undissociated, and the cell is too small for widely split partials. The two cores are chemically unlike, and can carry opposite charges, which shifts each one's electrostatic potential.", "method": "Plane-wave PAW DFT, at 0 K, with no vibrations or spin–orbit coupling. Every run has a cutoff of 330 eV (the middle of its fade, and below the program's default for many elements) and Gaussian smearing of 0.01 eV. r²SCAN relaxed the structures, at its own lattice. The values in HSE06 and a dielectric-dependent r²SCAN hybrid (13.6% exact exchange, which is 1/ε∞ in r²SCAN) are single points on those. Each supercell's energy follows the DFT code's search for lower electronic states, magnetic ones included. Forces are under 0.005 eV/Å on a 1×1×2 k-mesh that is shifted by a quarter step. The final energies and bands are on Γ-centred meshes, of 1×1×6 in r²SCAN, and 1×1×4 in HSE06 and the dielectric-dependent r²SCAN hybrid.", "search": "Classical potentials, fitted to other crystals of this sort or to this one, relaxed 9527 starts from elasticity, some after heating. DFT relaxed 4 of their low or well-known forms. The learned potential PET-MAD then relaxed 320 random leaps from the lowest, and DFT relaxed 4 of its other forms. Only neutral, stoichiometric cells of this period were tried.", "definition": "Energies are for each Å of one dislocation, as the mean of the two. The excess is over the same atoms in the perfect crystal, and depends on this cell. The core's energy is that less the array's anisotropic elastic energy, such that a lone dipole of width d along x has 2 E_core + 2 K ln(d/b). So it depends on the choice of b as the core's radius. The excess volume is the cell's over the crystal's for the same atoms, at the crystal's length along the line. Forms are compared by the core's energy, with r²SCAN's elastic energies in every method.", "known_errors": "This kind of calculation missed its check against measurements. Only 4 of 11 HSE06 level depths were within a factor of 1.5 (median error 61%), and those of partials in CdTe, ZnSe and GaN, which charge each other in these cells, were 680–850% too deep. r²SCAN matched 9 of 11 imaged forms, no better than guessing, missing AlN's edge and GaN's mixed core. Two spacings in CdTe were 1% and 11% too wide. Energies and bond lengths are unchecked. For the lowest forms of 12 partials and Lomer dislocations, a cell with 1.8 times the atoms changed the core's energy by 0.005 eV/Å (2%) on average, and the array's HSE06 gap by 0.05 eV (5%). Split and metallic cores can change several times as much. In 19 random cases, twice as many leaps from another seed found a lower form twice, by up to 0.015 eV/Å (4%), and once missed the first search's, by 0.07 eV/Å (12%). In 58 tests of r²SCAN, PBEsol and RPBE on small cells, these settings gave forces within 0.5% of those at 600 eV with the default cores.", "excess_energy_eV_per_ang": {"r²SCAN": 1.294, "HSE06": 1.278, "dielectric-dependent r²SCAN hybrid": 1.327}, "in_r²SCAN": {"core_energy_eV_per_ang": 0.596, "elastic_energy_eV_per_ang": 0.698, "prefactor_K_eV_per_ang": 0.482, "excess_volume_ang3_per_ang": -2.2, "crystal": {"lattice_ang": {"a": 5.478}, "stiffness_GPa": {"C11": 137, "C12": 67, "C44": 67}}}, "forms": {"energy_over_r²SCAN's_lowest_form_eV_per_ang": {"glide set, with a 5/7 ring and a single period (rings as seen along the line)": {"r²SCAN": 0.0, "HSE06": 0.0, "dielectric-dependent r²SCAN hybrid": 0.0}, "Al core: glide set, with a 5/7 ring and a single period; P core: another bonding, which relaxed from the start 'glide set, with a 5/7 ring and its core atoms paired along the line' (rings as seen along the line)": {"r²SCAN": 0.035, "HSE06": 0.033, "dielectric-dependent r²SCAN hybrid": 0.037}, "shuffle set, with a fivefold column": {"r²SCAN": 0.133, "HSE06": 0.136, "dielectric-dependent r²SCAN hybrid": 0.14}}}, "Kohn_Sham_levels": {"about": "In eV above the perfect crystal's valence edge, as the potential at the atoms farthest from the cores places it, and at the mesh's k-points. Each lowest_empty_level includes any fall that r²SCAN finds on a mesh with 3×3 points across the line, which catches valleys away from Γ. They include the shifts from the array's strain. Where has_gap is false, bands overlap or are partly filled. bands has up to four filled and four empty ones that reach into the gap (in a magnetic cell each is one spin's), each as its lowest and highest level, its filling, and at its end nearest mid-gap its shares within 2.3 bonds of the Al core and the P core (where an even spread gives 0.13).", "r²SCAN": {"crystal's_gap": 1.92, "highest_filled_level": 0.86, "lowest_empty_level": 1.0, "has_gap": true}, "HSE06": {"crystal's_gap": 2.28, "highest_filled_level": 0.87, "lowest_empty_level": 1.37, "has_gap": true, "bands": [[0.31, 0.42, 1.0, 0.86, 0.0], [0.31, 0.43, 1.0, 0.68, 0.01], [0.51, 0.66, 1.0, 0.81, 0.0], [0.55, 0.87, 1.0, 0.84, 0.0], [1.37, 1.93, 0.0, 0.0, 0.84], [1.73, 1.93, 0.0, 0.0, 0.68], [1.85, 2.11, 0.0, 0.0, 0.72], [2.04, 2.34, 0.0, 0.0, 0.8]]}, "dielectric-dependent r²SCAN hybrid": {"crystal's_gap": 2.58, "highest_filled_level": 0.9, "lowest_empty_level": 1.63, "has_gap": true}}, "structure_in_r²SCAN": {"about": "z is along the line, and y normal to {111}. The atoms nearest to a core are given as element, x, y and z in Å from its middle, and Löwdin charge in e (less the cell's mean). Atoms count as bonded within 1.2 times the crystal's bond, and like ones that share no unlike neighbour within 1.22 times their covalent radii's sum and 1.4 bonds (1.5 if both lack a neighbour). A core is named after the element of most of its oddly bonded atoms.", "cell_ang": [[18.25, -19.0, -1.01], [21.74, 19.0, 1.01], [0.0, 0.0, 7.75]], "Al core": {"period_ang": 3.87, "in_7.75_ang_of_line": {"rings_of_3_4_5_or_7_atoms": {"4": 2}, "atoms_without_their_four_usual_neighbours": {"Al bonded to 5 P": 2}}, "shortest_and_longest_bonds_ang": {"Al–P": [2.3, 2.65]}, "least_and_greatest_bond_angle_deg": [76, 147], "least_and_greatest_Voronoi_volume_percent_over_the_crystal's": [-8.2, 6.5], "electron's_potential_energy_around_it_over_the_far_atoms'_eV": 0.34, "atoms": ["Al 0.38 -0.78 2.46 0.40", "Al 0.38 -0.78 6.33 0.40", "P -1.12 1.19 5.37 -0.44", "P -1.12 1.19 1.50 -0.44", "P 1.79 1.28 7.00 -0.44", "P 1.79 1.28 3.13 -0.44", "P 1.54 -1.76 0.60 -0.36", "P 1.54 -1.76 4.47 -0.36", "Al 0.90 2.25 1.22 0.37", "Al 0.90 2.25 5.09 0.37", "P -2.04 -1.81 6.19 -0.36", "P -2.04 -1.81 2.32 -0.36", "Al -2.10 2.08 7.31 0.38", "Al -2.10 2.08 3.44 0.38", "Al -3.32 -1.06 4.18 0.40", "Al -3.32 -1.06 0.30 0.40", "Al 3.95 -1.08 4.68 0.41", "Al 3.95 -1.08 0.81 0.41", "P -4.23 1.18 7.54 -0.41", "P -4.23 1.18 3.67 -0.41", "Al 1.43 -4.16 4.51 0.37", "Al 1.43 -4.16 0.63 0.37", "Al 3.95 2.06 6.91 0.37", "Al 3.95 2.06 3.04 0.37"]}, "P core": {"period_ang": 3.87, "in_7.75_ang_of_line": {"rings_of_3_4_5_or_7_atoms": {"4": 2}, "atoms_without_their_four_usual_neighbours": {"P bonded to 5 Al": 2}}, "shortest_and_longest_bonds_ang": {"Al–P": [2.27, 2.8]}, "least_and_greatest_bond_angle_deg": [71, 144], "least_and_greatest_Voronoi_volume_percent_over_the_crystal's": [-8.6, 9.0], "electron's_potential_energy_around_it_over_the_far_atoms'_eV": -0.42, "atoms": ["P -0.24 0.91 3.22 -0.42", "P -0.24 0.91 7.09 -0.42", "Al 1.16 -1.32 4.17 0.46", "Al 1.16 -1.32 0.30 0.46", "Al -1.65 -1.21 6.65 0.43", "Al -1.65 -1.21 2.77 0.43", "Al -1.44 1.83 5.10 0.38", "Al -1.44 1.83 1.22 0.38", "P -0.87 -2.21 0.80 -0.39", "P -0.87 -2.21 4.67 -0.39", "Al 2.34 1.86 7.32 0.39", "Al 2.34 1.86 3.45 0.39", "P 2.27 -2.03 6.12 -0.36", "P 2.27 -2.03 2.25 -0.36", "P 3.57 1.12 1.57 -0.40", "P 3.57 1.12 5.45 -0.40", "P -3.86 1.18 4.94 -0.41", "P -3.86 1.18 1.07 -0.41", "P -3.87 -1.95 6.65 -0.38", "P -3.87 -1.95 2.78 -0.38", "P -1.36 4.23 1.35 -0.38", "P -1.36 4.23 5.22 -0.38"]}}, "run_times": ["r²SCAN relaxations of a clean dipole's atoms and cell, in the DFT code, 7 runs (288 atoms): 238 to 589 s each on 16 vCPUs (AMD EPYC).", "r²SCAN band edges of a clean dipole, in the DFT code, 2 runs (288 atoms): 39 to 46 s each on 16 vCPUs (AMD EPYC).", "r²SCAN band edges of a clean dipole, in the DFT code (288 atoms): 20 s on one H200.", "r²SCAN single point of a clean dipole, with a search for lower electronic states, in the DFT code (288 atoms): 281 s on 16 vCPUs (AMD EPYC).", "HSE06 single point of a clean dipole, with a search for lower electronic states, in the DFT code (288 atoms): 28 s on one H200.", "dielectric-dependent r²SCAN hybrid single point of a clean dipole, with a search for lower electronic states, in the DFT code (288 atoms): 41 s on one H100.", "a search for other forms of the cores, with the learned potential PET-MAD, 2 runs (288 atoms): 465 to 579 s each on 16 vCPUs (AMD EPYC).", "r²SCAN single point of the perfect supercell, with a search for lower electronic states, in the DFT code (288 atoms): 145 s on 16 vCPUs (AMD EPYC).", "HSE06 single point of the perfect supercell, with a search for lower electronic states, in the DFT code (288 atoms): 24 s on one H200.", "dielectric-dependent r²SCAN hybrid single point of the perfect supercell, with a search for lower electronic states, in the DFT code (288 atoms): 34 s on one H200."]}